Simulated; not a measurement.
{"material": "P-3m1 La₂O₂Se(01-11) on Pm-3m SrTiO₃(100)", "family": "junctions of semiconductors and insulators", "design": {"substrate": "SrTiO3", "film": "La2O2Se", "fit": 1}, "method": "One abrupt interface between two stoichiometric slabs in vacuum, at 0 K, with the film strained to the substrate. Indices are on the axes of each space group's standard setting. Each crystal was relaxed beforehand in r²SCAN+rVV10 in VASP. The learned potential PET-MAD ranked its faces and endings, and with D3 chose the arrangement, and but for magnetic metals and some other magnets set the film's thinning and inner displacements and each slab's far face, which DFT holds as they are. r²SCAN+rVV10 in our DFT code (PAW, 480 eV, dipole correction) relaxed up to 6 Å on each side of the interface, and the same atoms of each slab alone, for up to three pairs of endings. The values are those of the pair with the highest work of separation less the cost of its two cuts, which is the potential's less what the bare slabs gain in DFT. Band edges are those of the unstrained bulk crystals in HSE06, plus any spin–orbit shift from r²SCAN in VASP, lined up by the atoms' potentials in each slab's middle, and followed to the interface along any field there.", "check_against_measurements": {"summary": "The valence offsets were compared with published measurements on 103 pairs, whatever face was measured, and the conduction offsets on 40, many of them derived from measured gaps. They were 0.91 and 0.93 eV off (root mean square). Half of the valence offsets were within 0.38 eV, but 19 missed by over 1 eV, and the worst by 3.9 eV. Sorted afterwards, those with a face that is said to be made neutral by a partly filled plane, or with a warning of a field, did no better than predicting no change, and those with a gap of over 6 eV were about 1.2 eV off. The work and the dipole are unchecked. About a fifth of the library was added after this comparison: most of its magnets, ordered alloys and semimetals, every crystal of over 24 atoms, and those with Pr, Nd or a noble gas.", "properties": {"valence offset": {"bar": "missed, with a mean error in a change of 0.92 eV, against a bar of 0.35 and 1.76 for predicting no change", "least_change_taken_as_resolved": "0.95 eV"}, "conduction offset": {"bar": "missed, with a mean error in a change of 0.70 eV, against a bar of 0.35 and 1.42 for predicting no change", "least_change_taken_as_resolved": "0.95 eV"}}}, "warnings": ["Nothing tests how far the two crystals would react in time, or whether this interface could be grown. Other faces, endings or oxygen contents can give very different values."], "substrate": {"formula": "SrTiO3", "space_group": "Pm-3m", "lattice_lengths_A": [3.902, 3.902, 3.902], "face": "(100)", "cells_in_the_ending": 1, "outer_planes_before_relaxing": "TiO₂, SrO at 2.0 Å", "on_the_relaxed_bare_face": "each element's outermost atom lies at a depth of 0.0 Å for O, 0.1 Å for Ti and 1.8 Å for Sr", "hse06_gap_eV": 3.34, "r2scan_rvv10_gap_without_spin_orbit_coupling_eV": 2.27, "spin_orbit_coupling_included": true, "bare_ionisation_energy_eV": 7.15, "bare_electron_affinity_eV": 3.82}, "film": {"formula": "La2O2Se", "space_group": "P-3m1", "lattice_lengths_A": [4.074, 4.074, 7.153], "face": "(01-11)", "cells_in_the_ending": 1, "outer_planes_before_relaxing": "O, La₂Se at 0.9 Å, O at 1.8 Å", "on_the_relaxed_bare_face": "each element's outermost atom lies at a depth of 0.0 Å for O, 0.6 Å for Se and 0.6 Å for La", "note": "The lattice lengths are the unstrained crystal's, and the bare levels the strained film's.", "hse06_gap_eV": 3.26, "r2scan_rvv10_gap_without_spin_orbit_coupling_eV": 2.71, "spin_orbit_coupling_included": true, "bare_ionisation_energy_eV": 5.2, "bare_electron_affinity_eV": 1.94}, "fit": "2 cells of La₂O₂Se(01-11) on 4 of SrTiO₃(100), with [2-1-10] along [010], in 60.9 Å² and 160 atoms; the film is strained by −2.1% and −4.2% in the plane and +2.6% along its normal", "values": {"valence_offset_eV": 1.38, "conduction_offset_eV": 1.3, "work_of_separation_J_per_m2": 1.37, "shortest_distance_across_A": 1.97, "interface_dipole_eV": -0.58, "alignment": "staggered (type II), with the lower conduction edge in SrTiO₃ and the higher valence edge in La₂O₂Se"}, "standard_errors": {}, "definitions": {"valence_offset_eV": "The film's valence edge less the substrate's.", "conduction_offset_eV": "The film's conduction edge less the substrate's.", "work_of_separation_J_per_m2": "The energy to part the interface into two relaxed slabs, with the film still strained.", "shortest_distance_across_A": "The shortest distance between an atom of the substrate and one of the film.", "interface_dipole_eV": "How far joining raises the film's levels against the substrate's, from where a common vacuum level puts them."}, "search": ["the learned potential PET-MAD, with D3's dispersion, relaxed 32 placings of 2 pairs of endings, and has a work of separation of 1.44 J/m² for this one", "SrTiO₃ ends, before relaxing and in one cell of its face, in TiO₂, SrO at 2.0 Å", "La₂O₂Se ends, before relaxing and in one cell of its face, in O, La₂Se at 0.9 Å, O at 1.8 Å"], "other_endings": ["in the same DFT with SrTiO₃ ending in SrO, TiO₂ at 2.0 Å, which ranks 0.40 J/m² behind: valence offset +0.83 eV, conduction offset +0.76 eV, dipole +1.43 eV and work of separation 0.98 J/m², with a bare ionisation energy of 4.60 eV for SrTiO₃ and O–Sr nearest across (its joined cell's furthest atom, of O, moved 0.32 Å)"], "bonding": "shortest distance across 1.97 Å (O–Ti, the film's atom first); contacts within 1.17 times their covalent radii and 0.7 Å of both atoms' shortest: O–Ti 3.3 per nm² at 1.97–1.98 Å, La–O 9.9 per nm² at 2.60–2.96 Å, Se–Ti 3.3 per nm² at 2.84 Å", "structure": {"cell_A": [[3.902, 0.0, 0.0], [0.0, 15.608, 0.0], [0.0, 0.0, 50.4]], "symbols": "Sr O Ti O O Sr O Ti O O Sr O Ti O O Sr O Ti O O Sr O Ti O O Sr O Ti O O Sr O Ti O O Sr O Ti O O Sr O Ti O O Sr O Ti O O Sr O Ti O O Sr O Ti O O Sr O Ti O O Sr O Ti O O Sr O Ti O O Sr O Ti O O Sr O Ti O O Sr O Ti O O Sr O Ti O O Sr O Ti O O O La Se La O O La Se La O O La Se La O O La Se La O O La Se La O O La Se La O O La Se La O O La Se La O O La Se La O O La Se La O O La Se La O O La Se La O", "substrate_atoms": 100, "positions_from_the_learned_potential_A": [[0.0, 0.0, 6.89], [1.95, 1.95, 6.68], [1.95, 1.95, 8.58], [3.9, 1.95, 8.63], [1.95, 15.61, 8.63], [0.0, 0.0, 10.64], [1.95, 1.95, 10.6], [1.95, 1.95, 12.53], [0.0, 1.95, 12.53], [1.95, 0.0, 12.53], [0.0, 0.0, 14.48], [1.95, 1.95, 14.48], [1.95, 1.95, 16.43], [0.0, 1.95, 16.43], [1.95, 0.0, 16.43], [0.0, 0.0, 18.38], [1.95, 1.95, 18.38], [1.96, 1.98, 20.31], [0.06, 1.94, 20.32], [1.98, 15.6, 20.39], [0.1, 0.04, 22.32], [2.13, 2.05, 22.28], [2.1, 2.05, 24.19], [0.24, 1.92, 24.14], [1.99, 15.55, 24.12], [0.0, 3.9, 6.89], [1.95, 5.85, 6.68], [1.95, 5.85, 8.58], [3.9, 5.85, 8.63], [1.95, 3.9, 8.63], [0.0, 3.9, 10.64], [1.95, 5.85, 10.6], [1.95, 5.85, 12.53], [0.0, 5.85, 12.53], [1.95, 3.9, 12.53], [0.0, 3.9, 14.48], [1.95, 5.85, 14.48], [1.95, 5.85, 16.43], [0.0, 5.85, 16.43], [1.95, 3.9, 16.43], [0.0, 3.9, 18.38], [1.95, 5.85, 18.38], [1.92, 5.87, 20.3], [3.9, 5.85, 20.32], [1.97, 3.89, 20.28], [0.0, 3.94, 22.26], [1.93, 5.71, 22.27], [1.78, 5.91, 24.13], [3.87, 5.81, 24.08], [2.09, 3.89, 24.52], [0.0, 7.81, 6.89], [1.95, 9.75, 6.68], [1.95, 9.76, 8.58], [3.9, 9.75, 8.63], [1.95, 7.8, 8.63], [0.0, 7.8, 10.64], [1.95, 9.75, 10.6], [1.95, 9.76, 12.53], [0.0, 9.76, 12.53], [1.95, 7.8, 12.53], [0.0, 7.8, 14.48], [1.95, 9.76, 14.48], [1.95, 9.76, 16.43], [0.0, 9.76, 16.43], [1.95, 7.8, 16.43], [0.0, 7.8, 18.38], [1.95, 9.76, 18.38], [1.93, 9.78, 20.31], [3.85, 9.74, 20.32], [1.93, 7.79, 20.39], [3.8, 7.84, 22.32], [1.77, 9.86, 22.28], [1.81, 9.85, 24.18], [3.66, 9.73, 24.14], [1.92, 7.75, 24.12], [0.0, 11.71, 6.89], [1.95, 13.65, 6.68], [1.95, 13.66, 8.58], [3.9, 13.65, 8.63], [1.95, 11.7, 8.63], [0.0, 11.71, 10.64], [1.95, 13.66, 10.6], [1.95, 13.66, 12.53], [0.0, 13.66, 12.53], [1.95, 11.71, 12.53], [0.0, 11.71, 14.48], [1.95, 13.66, 14.48], [1.95, 13.66, 16.43], [0.0, 13.66, 16.43], [1.95, 11.71, 16.43], [0.0, 11.71, 18.38], [1.95, 13.66, 18.38], [1.96, 13.68, 20.3], [0.02, 13.65, 20.32], [1.94, 11.7, 20.28], [3.9, 11.74, 22.26], [1.98, 13.51, 22.27], [2.12, 13.71, 24.14], [0.04, 13.61, 24.08], [1.81, 11.7, 24.52], [2.93, 10.54, 43.72], [0.97, 11.64, 43.11], [0.97, 6.23, 43.18], [2.92, 8.5, 42.69], [0.97, 9.55, 41.87], [0.98, 12.17, 40.74], [2.92, 13.24, 39.92], [2.92, 7.74, 39.72], [0.97, 10.06, 39.56], [2.92, 11.16, 38.78], [2.93, 13.7, 37.49], [2.93, 6.98, 36.66], [0.97, 9.29, 36.51], [2.92, 11.6, 36.37], [0.97, 12.68, 35.54], [2.93, 7.43, 34.25], [0.98, 8.51, 33.42], [2.92, 10.82, 33.27], [0.97, 13.13, 33.12], [0.97, 6.41, 32.29], [1.02, 8.97, 31.03], [2.96, 10.06, 30.17], [0.96, 12.37, 30.04], [1.04, 6.87, 29.91], [3.02, 7.95, 29.07], [3.07, 10.53, 27.83], [1.0, 11.61, 26.96], [2.7, 13.9, 26.91], [3.25, 8.37, 26.66], [1.36, 9.48, 26.09], [0.98, 2.74, 43.72], [2.92, 3.84, 43.11], [2.92, 14.04, 43.18], [0.97, 0.69, 42.69], [2.92, 1.74, 41.87], [2.93, 4.36, 40.74], [0.97, 5.44, 39.92], [0.97, 15.54, 39.72], [2.92, 2.25, 39.56], [0.97, 3.35, 38.78], [0.98, 5.9, 37.49], [0.98, 14.78, 36.66], [2.92, 1.49, 36.51], [0.97, 3.8, 36.37], [2.92, 4.88, 35.54], [0.98, 15.23, 34.25], [2.93, 0.7, 33.42], [0.97, 3.02, 33.27], [2.92, 5.33, 33.12], [2.92, 14.21, 32.29], [2.88, 1.16, 31.04], [0.93, 2.25, 30.17], [2.93, 4.56, 30.05], [2.85, 14.67, 29.91], [0.88, 0.15, 29.07], [0.83, 2.73, 27.84], [2.9, 3.8, 26.96], [1.2, 6.1, 26.91], [0.64, 0.56, 26.65], [2.54, 1.67, 26.09]], "relaxed_positions_A": [[0.0, 0.0, 6.89], [1.95, 1.95, 6.68], [1.95, 1.95, 8.58], [3.9, 1.95, 8.63], [1.95, 15.61, 8.63], [0.0, 0.0, 10.64], [1.95, 1.95, 10.6], [1.95, 1.95, 12.53], [0.0, 1.95, 12.53], [1.95, 0.0, 12.53], [0.0, 0.0, 14.48], [1.95, 1.95, 14.48], [1.95, 1.95, 16.43], [0.0, 1.95, 16.43], [1.95, 0.0, 16.43], [0.0, 0.0, 18.38], [1.95, 1.95, 18.38], [1.96, 1.99, 20.33], [0.06, 1.94, 20.32], [1.98, 15.6, 20.39], [0.1, 0.05, 22.33], [2.13, 2.05, 22.28], [2.1, 2.05, 24.2], [0.25, 1.94, 24.14], [1.99, 15.56, 24.13], [0.0, 3.9, 6.89], [1.95, 5.85, 6.68], [1.95, 5.85, 8.58], [3.9, 5.85, 8.63], [1.95, 3.9, 8.63], [0.0, 3.9, 10.64], [1.95, 5.85, 10.6], [1.95, 5.85, 12.53], [0.0, 5.85, 12.53], [1.95, 3.9, 12.53], [0.0, 3.9, 14.48], [1.95, 5.85, 14.48], [1.95, 5.85, 16.43], [0.0, 5.85, 16.43], [1.95, 3.9, 16.43], [0.0, 3.9, 18.38], [1.95, 5.85, 18.38], [1.92, 5.87, 20.32], [3.9, 5.85, 20.32], [1.97, 3.89, 20.28], [0.0, 3.94, 22.28], [1.93, 5.71, 22.27], [1.77, 5.92, 24.15], [3.87, 5.82, 24.08], [2.1, 3.9, 24.53], [0.0, 7.81, 6.89], [1.95, 9.75, 6.68], [1.95, 9.76, 8.58], [3.9, 9.75, 8.63], [1.95, 7.8, 8.63], [0.0, 7.8, 10.64], [1.95, 9.75, 10.6], [1.95, 9.76, 12.53], [0.0, 9.76, 12.53], [1.95, 7.8, 12.53], [0.0, 7.8, 14.48], [1.95, 9.76, 14.48], [1.95, 9.76, 16.43], [0.0, 9.76, 16.43], [1.95, 7.8, 16.43], [0.0, 7.8, 18.38], [1.95, 9.76, 18.38], [1.93, 9.79, 20.33], [3.85, 9.74, 20.31], [1.93, 7.79, 20.39], [3.8, 7.85, 22.33], [1.77, 9.85, 22.28], [1.8, 9.85, 24.2], [3.65, 9.74, 24.14], [1.91, 7.75, 24.13], [0.0, 11.71, 6.89], [1.95, 13.65, 6.68], [1.95, 13.66, 8.58], [3.9, 13.65, 8.63], [1.95, 11.7, 8.63], [0.0, 11.71, 10.64], [1.95, 13.66, 10.6], [1.95, 13.66, 12.53], [0.0, 13.66, 12.53], [1.95, 11.71, 12.53], [0.0, 11.71, 14.48], [1.95, 13.66, 14.48], [1.95, 13.66, 16.43], [0.0, 13.66, 16.43], [1.95, 11.71, 16.43], [0.0, 11.71, 18.38], [1.95, 13.66, 18.38], [1.97, 13.68, 20.32], [0.01, 13.65, 20.32], [1.94, 11.7, 20.28], [3.9, 11.74, 22.28], [1.98, 13.51, 22.27], [2.13, 13.72, 24.15], [0.04, 13.63, 24.08], [1.81, 11.7, 24.53], [2.93, 10.52, 43.79], [0.97, 11.62, 43.18], [0.97, 6.21, 43.25], [2.92, 8.47, 42.77], [0.97, 9.52, 41.95], [0.98, 12.14, 40.81], [2.92, 13.22, 39.99], [2.92, 7.71, 39.79], [0.97, 10.03, 39.63], [2.92, 11.13, 38.85], [2.93, 13.68, 37.56], [2.93, 6.96, 36.73], [0.97, 9.27, 36.58], [2.92, 11.58, 36.44], [0.97, 12.66, 35.61], [2.93, 7.4, 34.32], [0.98, 8.48, 33.49], [2.92, 10.8, 33.34], [0.97, 13.11, 33.19], [0.97, 6.38, 32.36], [1.02, 8.96, 31.08], [2.96, 10.05, 30.24], [0.96, 12.36, 30.09], [1.04, 6.86, 29.97], [3.01, 7.94, 29.1], [3.06, 10.53, 27.86], [1.0, 11.6, 27.0], [2.71, 13.91, 26.93], [3.23, 8.38, 26.71], [1.34, 9.48, 26.09], [0.98, 2.72, 43.79], [2.92, 3.82, 43.18], [2.92, 14.01, 43.25], [0.97, 0.67, 42.77], [2.92, 1.72, 41.95], [2.93, 4.34, 40.81], [0.97, 5.41, 39.99], [0.97, 15.52, 39.79], [2.92, 2.23, 39.63], [0.97, 3.33, 38.85], [0.98, 5.88, 37.56], [0.98, 14.76, 36.73], [2.92, 1.46, 36.58], [0.97, 3.77, 36.44], [2.92, 4.85, 35.61], [0.98, 15.21, 34.32], [2.93, 0.68, 33.49], [0.97, 2.99, 33.34], [2.92, 5.3, 33.19], [2.92, 14.19, 32.36], [2.88, 1.16, 31.08], [0.94, 2.25, 30.24], [2.93, 4.55, 30.09], [2.86, 14.67, 29.97], [0.89, 0.14, 29.1], [0.84, 2.73, 27.86], [2.9, 3.8, 27.0], [1.18, 6.1, 26.93], [0.67, 0.57, 26.71], [2.56, 1.68, 26.09]], "largest_force_eV_per_A": 0.047}, "notes_on_the_results": {"warnings": ["In the slab of La₂O₂Se, the elements' potentials have shifted from the bulk's by amounts that differ by 0.29 eV, and their mean places its edges."]}, "run_times": ["structure search with the learned potential PET-MAD and D3 (160 atoms): 393 s on 16 vCPUs (AMD EPYC).", "r²SCAN+rVV10 potentials and edges of a bulk crystal in our DFT code, 2 runs (5 atoms): 4 to 5 s each on 16 vCPUs (AMD EPYC).", "HSE06 band edges of a bulk crystal in our DFT code, 2 runs (5 atoms): 5 to 7 s each on 16 vCPUs (AMD EPYC, Intel Xeon).", "r²SCAN+rVV10 relaxation of a slab in our DFT code, 5 runs (60 to 160 atoms): 82 to 754 s each on 16 vCPUs (AMD EPYC).", "r²SCAN+rVV10 single point of a slab in our DFT code, 5 runs (60 to 160 atoms): 44 to 234 s each on 16 vCPUs (AMD EPYC)."]}